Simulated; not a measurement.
{"series": "Adsorption of NHx on β-Si₃N₄(0001) with 6.0 Cl and 6.0 NH per nm²", "what_changes": "the number of H", "about": "These values are gathered from the members' own records, and the series may have further members that aren't given here. A pair of members is compared in the methods that have both. The methods disagree on it if two put it in opposite orders, each by more than any stated margin, and it's otherwise too close to tell if one is within that margin. Signs are counted likewise. A percentage is null where the mean size is within the margin. Agreement between methods doesn't show that they're right.", "quantities": [{"quantity": "adsorption energy, in eV", "methods_and_checks": ["Plane-wave PAW DFT, with one adsorbate in a periodic slab's cell. A learned potential proposed the poses, r²SCAN+rVV10 relaxed the best, and the other functionals took its lowest structure, which they relaxed again on metals and left as it was elsewhere, so another form may be lower in them. Each value is for the lowest structure found in which the adsorbate stays whole, counted from the clean slab and the free adsorbate, and is negative for binding. A member that reacted in every start, or in effect in its lowest structure, is missing. Reactions weren't searched for and no barrier was calculated, so a member with no remark on a lower product may be only metastable too. Members can also differ in their cell, as each one's coverage shows, and unlike surfaces in their slab's thickness and in how fully they're ended."], "members": [{"member": "N", "note": "0.7 per nm²; N bonded to the surface's Si at 1.70 Å, with 1 Si–N bond of the slab opened, reaching below the outermost atoms; the search also met a lower product of a reaction, at -1.64 eV in r²SCAN+rVV10; its class is unchecked against measurements", "r²SCAN+rVV10": -1.03, "rev-vdW-DF2": -1.44, "RPBE-D3": -1.21, "HSE06-D3": -1.12, "ωB97M-V": -0.95}, {"member": "NH2", "note": "0.7 per nm²; no bond to the surface; the search also met a lower product of a reaction, at -0.88 eV in r²SCAN+rVV10; its class is unchecked against measurements", "r²SCAN+rVV10": -0.17, "rev-vdW-DF2": -0.15, "RPBE-D3": -0.12, "HSE06-D3": -0.12, "ωB97M-V": -0.15}, {"member": "NH3", "note": "0.7 per nm²; no bond to the surface; its class is unchecked against measurements", "r²SCAN+rVV10": -0.19, "rev-vdW-DF2": -0.16, "RPBE-D3": -0.16, "HSE06-D3": -0.18, "ωB97M-V": -0.19}], "agreement": {"margin": 0.05, "all methods": {"on_each_member's_sign": {"agree": 3, "disagree": 0}, "on_each_pair's_order": {"agree": 2, "disagree": 0, "too_close_to_tell": 1}}, "rev-vdW-DF2 against r²SCAN+rVV10": {"on_each_member's_sign": {"agree": 3, "disagree": 0}, "on_each_pair's_order": {"agree": 2, "disagree": 0, "too_close_to_tell": 1}, "mean_difference": -0.12, "mean_absolute_difference_as_percent_of_the_mean_size": 33.1, "mean_absolute_difference_in_changes_between_members_as_percent_of_their_mean_size": 51.2}, "RPBE-D3 against r²SCAN+rVV10": {"on_each_member's_sign": {"agree": 3, "disagree": 0}, "on_each_pair's_order": {"agree": 2, "disagree": 0, "too_close_to_tell": 1}, "mean_difference": -0.0333, "mean_absolute_difference_as_percent_of_the_mean_size": 18.7, "mean_absolute_difference_in_changes_between_members_as_percent_of_their_mean_size": 26.7}, "HSE06-D3 against r²SCAN+rVV10": {"on_each_member's_sign": {"agree": 3, "disagree": 0}, "on_each_pair's_order": {"agree": 2, "disagree": 0, "too_close_to_tell": 1}, "mean_difference": -0.01, "mean_absolute_difference_as_percent_of_the_mean_size": 10.8, "mean_absolute_difference_in_changes_between_members_as_percent_of_their_mean_size": 16.3}, "ωB97M-V against r²SCAN+rVV10": {"on_each_member's_sign": {"agree": 3, "disagree": 0}, "on_each_pair's_order": {"agree": 2, "disagree": 0, "too_close_to_tell": 1}, "mean_difference": 0.0333, "mean_absolute_difference_as_percent_of_the_mean_size": 7.2, "mean_absolute_difference_in_changes_between_members_as_percent_of_their_mean_size": 9.3}}}]}